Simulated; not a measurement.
{"material": "P6₃/mmc GaS(0001) on P6₃mc InN(0001)A", "family": "junctions of semiconductors and insulators", "design": {"substrate": "InN", "film": "GaS", "fit": 1}, "method": "One abrupt interface between two stoichiometric slabs in vacuum, at 0 K, with the film strained to the substrate. Indices are on the axes of each space group's standard setting. Each crystal was relaxed beforehand in r²SCAN+rVV10 in VASP. The learned potential PET-MAD ranked its faces and endings, and with D3 chose the arrangement, and but for magnetic metals and some other magnets set the film's thinning and inner displacements and each slab's far face, which DFT holds as they are. r²SCAN+rVV10 in our DFT code (PAW, 480 eV, dipole correction) relaxed up to 6 Å on each side of the interface, and the same atoms of each slab alone, for up to three pairs of endings. The values are those of the pair with the highest work of separation less the cost of its two cuts, which is the potential's less what the bare slabs gain in DFT. Band edges are those of the unstrained bulk crystals in HSE06, plus any spin–orbit shift, lined up by the atoms' potentials in each slab's middle, and followed to the interface along any field there. The spin–orbit shifts of InN are HSE06's own, on that build. They're how far the whole zone's edges move, against the mean potential, when the coupling is turned on. The spin–orbit shifts of GaS are from r²SCAN in VASP. A bare slab's levels follow its field only until a band edge reaches the Fermi level, but the dipole follows it all the way, as the joined cell's levels do.", "check_against_measurements": {"summary": "The valence offsets were compared with published measurements on 103 pairs, whatever face was measured, and the conduction offsets on 40, many of them derived from measured gaps. They were 0.91 and 0.93 eV off (root mean square). Half of the valence offsets were within 0.38 eV, but 19 missed by over 1 eV, and the worst by 3.9 eV. Sorted afterwards, those with a face that is said to be made neutral by a partly filled plane, or with a warning of a field, did no better than predicting no change, and those with a gap of over 6 eV were about 1.2 eV off. The work and the dipole are unchecked. About a fifth of the library was added after this comparison: most of its magnets, ordered alloys and semimetals, every crystal of over 24 atoms, and those with Pr, Nd or a noble gas.", "properties": {"valence offset": {"bar": "missed, with a mean error in a change of 0.92 eV, against a bar of 0.35 and 1.76 for predicting no change", "least_change_taken_as_resolved": "0.95 eV"}, "conduction offset": {"bar": "missed, with a mean error in a change of 0.70 eV, against a bar of 0.35 and 1.42 for predicting no change", "least_change_taken_as_resolved": "0.95 eV"}}}, "warnings": ["Nothing tests how far the two crystals would react in time, or whether this interface could be grown. Other faces, endings or oxygen contents can give very different values."], "caution": "Some of these results are doubtful; see the notes after them.", "substrate": {"formula": "InN", "space_group": "P6_3mc", "lattice_lengths_A": [3.54, 3.54, 5.723], "face": "(0001)A", "cells_in_the_ending": 4, "outer_planes_before_relaxing": "N, In₄ at 2.2 Å, N₄ at 2.9 Å", "on_the_relaxed_bare_face": "each element's outermost atom lies at a depth of 0.0 Å for N and 1.2 Å for In", "hse06_gap_eV": 0.68, "r2scan_rvv10_gap_without_spin_orbit_coupling_eV": 0.04, "spin_orbit_coupling_included": true, "bare_ionisation_energy_eV": null, "bare_electron_affinity_eV": null}, "film": {"formula": "GaS", "space_group": "P6_3/mmc", "lattice_lengths_A": [3.578, 3.578, 15.471], "face": "(0001)", "cells_in_the_ending": 1, "outer_planes_before_relaxing": "S, Ga at 1.1 Å", "on_the_relaxed_bare_face": "each element's outermost atom lies at a depth of 0.0 Å for S and 1.1 Å for Ga", "note": "The lattice lengths are the unstrained crystal's, and the bare levels the strained film's.", "hse06_gap_eV": 2.28, "r2scan_rvv10_gap_without_spin_orbit_coupling_eV": 1.82, "spin_orbit_coupling_included": true, "bare_ionisation_energy_eV": 6.05, "bare_electron_affinity_eV": 3.77}, "fit": "4 cells of GaS(0001) on 4 of InN(0001)A, with [1-210] along [11-20], in 43.4 Å² and 112 atoms; the film is strained by −1.1% and −1.1% in the plane and +0.9% along its normal", "values": {"valence_offset_eV": -0.03, "conduction_offset_eV": 1.57, "work_of_separation_J_per_m2": 0.51, "shortest_distance_across_A": 1.63, "interface_dipole_eV": -0.28, "alignment": "between types I and II, as the two valence edges are nearly level"}, "standard_errors": {"valence_offset_eV": 0.12, "conduction_offset_eV": 0.12, "interface_dipole_eV": 0.12}, "definitions": {"valence_offset_eV": "The film's valence edge less the substrate's.", "conduction_offset_eV": "The film's conduction edge less the substrate's.", "work_of_separation_J_per_m2": "The energy to part the interface into two relaxed slabs, with the film still strained.", "shortest_distance_across_A": "The shortest distance between an atom of the substrate and one of the film.", "interface_dipole_eV": "How far joining raises the film's levels against the substrate's, from where a common vacuum level puts them.", "standard_errors": "Rough allowances for tied endings, a field in a slab, charge in r²SCAN's bands or a semimetal's gap on the k-mesh. They aren't statistical, and leave out the method's own error."}, "search": ["the learned potential PET-MAD, with D3's dispersion, relaxed 32 placings of 2 pairs of endings, and has a work of separation of 0.84 J/m² for this one", "InN(0001)A is made neutral by a partly filled outer plane, and ends, before relaxing and in 4 cells of its face, in N, In₄ at 2.2 Å, N₄ at 2.9 Å", "GaS ends, before relaxing and in one cell of its face, in S, Ga at 1.1 Å"], "other_endings": ["in the same DFT with InN ending in In₃, N₄ at 0.7 Å, In₄ at 2.9 Å, which ranks 0.36 J/m² behind: valence offset −1.00 eV, conduction offset +0.60 eV, dipole +0.05 eV and work of separation 0.43 J/m², with S–In nearest across (its joined cell's furthest atom, of In, moved 0.33 Å; less sure, for a field in a slab and states deep in a bare slab's gap)"], "bonding": "shortest distance across 1.63 Å (S–N, the film's atom first); contacts within 1.17 times their covalent radii and 0.7 Å of both atoms' shortest: S–N 2.3 per nm² at 1.63 Å", "structure": {"cell_A": [[7.081, 0.0, 0.0], [-3.54, 6.132, 0.0], [0.0, 0.0, 57.6]], "symbols": "N N N In In In In N N N N In In In In N N N N In In In In N N N N In In In In N N N N In In In In N N N N In In In In N N N N In In In In N N N N In In In In N S Ga Ga S S Ga Ga S S Ga Ga S S Ga Ga S S Ga Ga S S Ga Ga S S Ga Ga S S Ga Ga S S Ga Ga S S Ga Ga S S Ga Ga S S Ga Ga S", "substrate_atoms": 64, "positions_from_the_learned_potential_A": [[1.8, 5.08, 6.98], [3.54, 2.08, 6.98], [-1.8, 5.09, 6.98], [5.12, 0.9, 7.6], [3.54, 4.08, 7.56], [1.97, 0.91, 7.6], [-0.0, 4.3, 7.6], [5.32, 1.03, 9.75], [3.54, 4.09, 9.78], [1.76, 1.03, 9.75], [0.0, 4.07, 9.75], [1.79, 5.1, 10.43], [3.54, 2.06, 10.43], [-1.79, 5.1, 10.43], [0.0, 2.04, 10.45], [1.77, 5.11, 12.6], [3.54, 2.04, 12.6], [-1.77, 5.11, 12.6], [-0.0, 2.04, 12.6], [5.31, 1.02, 13.29], [3.54, 4.09, 13.29], [1.77, 1.02, 13.29], [-0.0, 4.09, 13.29], [5.31, 1.02, 15.46], [3.54, 4.09, 15.46], [1.77, 1.02, 15.46], [-0.0, 4.09, 15.46], [1.77, 5.11, 16.16], [3.54, 2.04, 16.16], [-1.77, 5.11, 16.16], [-0.0, 2.04, 16.16], [1.77, 5.11, 18.32], [3.54, 2.04, 18.32], [-1.77, 5.11, 18.32], [-0.0, 2.04, 18.32], [5.31, 1.02, 19.02], [3.54, 4.09, 19.02], [1.77, 1.02, 19.02], [-0.0, 4.09, 19.02], [5.31, 1.02, 21.18], [3.54, 4.09, 21.18], [1.77, 1.02, 21.18], [-0.0, 4.09, 21.18], [1.77, 5.11, 21.88], [3.54, 2.04, 21.88], [-1.77, 5.11, 21.88], [-0.0, 2.04, 21.88], [1.74, 5.1, 24.07], [3.54, 2.05, 24.06], [-1.75, 5.1, 24.07], [-0.0, 2.08, 24.07], [5.32, 1.02, 24.65], [3.54, 4.11, 24.65], [1.75, 1.02, 24.65], [-0.0, 4.09, 24.83], [5.3, 1.03, 26.84], [3.54, 4.09, 26.84], [1.77, 1.03, 26.84], [-0.0, 4.09, 27.14], [1.84, 5.16, 27.63], [3.54, 2.05, 27.24], [-1.85, 5.16, 27.63], [-0.0, 1.96, 27.63], [-0.0, 0.01, 28.9], [7.06, 0.02, 50.62], [3.52, 4.11, 49.53], [3.53, 4.11, 47.08], [7.07, 0.02, 45.99], [3.53, 4.11, 42.81], [7.07, 0.02, 41.72], [7.07, 0.02, 39.28], [3.53, 4.11, 38.19], [7.07, 0.02, 35.01], [3.53, 4.09, 33.95], [3.53, 3.99, 31.5], [7.07, 0.01, 30.54], [1.75, 3.08, 50.62], [1.75, 1.04, 49.53], [1.76, 1.04, 47.08], [1.76, 3.08, 45.99], [1.76, 1.04, 42.81], [1.76, 3.08, 41.72], [1.76, 3.08, 39.28], [1.76, 1.04, 38.19], [1.76, 3.08, 35.01], [1.77, 1.05, 33.95], [1.85, 1.09, 31.5], [1.76, 3.08, 30.25], [3.52, 0.02, 50.62], [-0.02, 4.11, 49.53], [-0.01, 4.11, 47.08], [3.53, 0.02, 45.99], [-0.01, 4.11, 42.81], [3.53, 0.02, 41.72], [3.53, 0.02, 39.28], [-0.01, 4.11, 38.19], [3.53, 0.02, 35.01], [-0.01, 4.11, 33.93], [-0.01, 4.1, 31.44], [3.53, 0.01, 30.26], [5.29, 3.08, 50.62], [5.29, 1.04, 49.53], [5.3, 1.04, 47.08], [5.3, 3.08, 45.99], [5.3, 1.04, 42.81], [5.3, 3.08, 41.72], [5.3, 3.08, 39.28], [5.3, 1.04, 38.19], [5.3, 3.08, 35.01], [5.29, 1.05, 33.95], [5.2, 1.09, 31.5], [5.3, 3.08, 30.26]], "relaxed_positions_A": [[1.8, 5.08, 6.98], [3.54, 2.08, 6.98], [-1.8, 5.09, 6.98], [5.12, 0.9, 7.6], [3.54, 4.08, 7.56], [1.97, 0.91, 7.6], [-0.0, 4.3, 7.6], [5.32, 1.03, 9.75], [3.54, 4.09, 9.78], [1.76, 1.03, 9.75], [0.0, 4.07, 9.75], [1.79, 5.1, 10.43], [3.54, 2.06, 10.43], [-1.79, 5.1, 10.43], [0.0, 2.04, 10.45], [1.77, 5.11, 12.6], [3.54, 2.04, 12.6], [-1.77, 5.11, 12.6], [0.0, 2.04, 12.6], [5.31, 1.02, 13.29], [3.54, 4.09, 13.29], [1.77, 1.02, 13.29], [0.0, 4.09, 13.29], [5.31, 1.02, 15.46], [3.54, 4.09, 15.46], [1.77, 1.02, 15.46], [0.0, 4.09, 15.46], [1.77, 5.11, 16.16], [3.54, 2.04, 16.16], [-1.77, 5.11, 16.16], [0.0, 2.04, 16.16], [1.77, 5.11, 18.32], [3.54, 2.04, 18.32], [-1.77, 5.11, 18.32], [0.0, 2.04, 18.32], [5.31, 1.02, 19.02], [3.54, 4.09, 19.02], [1.77, 1.02, 19.02], [0.0, 4.09, 19.02], [5.31, 1.02, 21.18], [3.54, 4.09, 21.18], [1.77, 1.02, 21.18], [0.0, 4.09, 21.18], [1.77, 5.11, 21.88], [3.54, 2.04, 21.88], [-1.77, 5.11, 21.88], [0.0, 2.04, 21.88], [1.75, 5.1, 24.07], [3.54, 2.05, 24.05], [-1.75, 5.1, 24.07], [-0.0, 2.07, 24.07], [5.31, 1.02, 24.67], [3.54, 4.1, 24.68], [1.76, 1.02, 24.68], [-0.0, 4.09, 24.83], [5.3, 1.03, 26.85], [3.54, 4.08, 26.85], [1.78, 1.03, 26.85], [-0.0, 4.09, 27.12], [1.84, 5.16, 27.63], [3.54, 2.05, 27.39], [-1.85, 5.16, 27.63], [-0.0, 1.96, 27.63], [-0.01, 0.01, 28.94], [7.08, 0.01, 50.66], [3.54, 4.09, 49.56], [3.54, 4.09, 47.12], [7.08, 0.01, 46.03], [3.54, 4.09, 42.84], [7.08, 0.01, 41.75], [7.08, 0.01, 39.32], [3.54, 4.09, 38.22], [7.08, 0.01, 35.04], [3.54, 4.08, 33.97], [3.53, 3.96, 31.55], [7.07, 0.01, 30.58], [1.77, 3.07, 50.66], [1.77, 1.03, 49.56], [1.77, 1.03, 47.12], [1.77, 3.07, 46.03], [1.77, 1.03, 42.84], [1.77, 3.07, 41.75], [1.77, 3.07, 39.32], [1.77, 1.03, 38.22], [1.77, 3.07, 35.04], [1.78, 1.03, 33.97], [1.87, 1.1, 31.55], [1.75, 3.08, 30.27], [3.54, 0.01, 50.66], [-0.0, 4.09, 49.56], [-0.0, 4.09, 47.12], [3.54, 0.01, 46.03], [-0.0, 4.09, 42.84], [3.54, 0.01, 41.75], [3.54, 0.01, 39.32], [-0.0, 4.09, 38.22], [3.54, 0.01, 35.04], [-0.0, 4.09, 33.93], [-0.02, 4.1, 31.46], [3.53, 0.01, 30.27], [5.31, 3.07, 50.66], [5.31, 1.03, 49.56], [5.31, 1.03, 47.12], [5.31, 3.07, 46.03], [5.31, 1.03, 42.84], [5.31, 3.07, 41.75], [5.31, 3.07, 39.32], [5.31, 1.03, 38.22], [5.31, 3.07, 35.04], [5.3, 1.03, 33.97], [5.18, 1.1, 31.55], [5.3, 3.08, 30.27]], "largest_force_eV_per_A": 0.042}, "notes_on_the_results": {"warnings": ["The slab of InN carries a field, by which its levels are put 0.79 eV lower at the interface than in its middle. The values are less sure for that.", "Alone, the slab of InN has states deep in its gap, as a face that isn't fully reconstructed does. Its bare levels, the dipole and the work may therefore be far from a real surface's, and so may the line-up where the crystals hardly bond.", "r²SCAN all but closes InN's gap, so its edges are less sure.", "The joined cell has next to no gap in r²SCAN, so the offsets depend on how the states there are filled.", "The joined cell has rearranged, moving an atom of N in InN by 2.2 Å, and another search could end elsewhere.", "Alone, the slab of InN has rearranged, moving an atom of N by 2.2 Å, much as in the joined cell. Its bare levels are that slab's, and the work is measured against it.", "The comparison with measurements had no search of the whole zone, and took every spin–orbit shift from r²SCAN, so it doesn't test how the edges of InN are found here."], "why_null": "Values of bare_ionisation_energy_eV and bare_electron_affinity_eV that aren't known to be sound are left out."}, "run_times": ["structure search with the learned potential PET-MAD and D3 (112 atoms): 271 s on 16 vCPUs (Intel Xeon).", "r²SCAN+rVV10 potentials and edges of a bulk crystal in our DFT code, 2 runs (4 to 8 atoms): 4 to 5 s each on 16 vCPUs (AMD EPYC).", "HSE06 band edges of a bulk crystal in our DFT code, 2 runs (4 to 8 atoms): 5 to 6 s each on 16 vCPUs (AMD EPYC).", "r²SCAN+rVV10 relaxation of a slab in our DFT code, 5 runs (48 to 112 atoms): 30 to 823 s each on 16 vCPUs (AMD EPYC).", "r²SCAN+rVV10 single point of a slab in our DFT code, 5 runs (48 to 112 atoms): 21 to 166 s each on 16 vCPUs (AMD EPYC, Intel Xeon).", "HSE06 band edges of InN, at listed points and over the zone, in our DFT code (4 atoms): 10 s on 16 vCPUs (AMD EPYC).", "HSE06 band edges of InN over the zone, without and with spin–orbit coupling, each started from r²SCAN, in our DFT code (4 atoms): 100 s on 16 vCPUs (Intel Xeon).", "HSE06 band edges of GaS, at listed points and over the zone, in our DFT code (8 atoms): 11 s on 16 vCPUs (AMD EPYC)."]}